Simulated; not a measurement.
{"material": "P-4m2 CdZnTe₂(100) [zincblende (110)] on P4₂/mnm MgF₂(110)", "family": "junctions of semiconductors and insulators", "design": {"substrate": "MgF2", "film": "CdZnTe2", "fit": 1}, "method": "One abrupt interface between two stoichiometric slabs in vacuum, at 0 K, with the film strained to the substrate. Indices are on the axes of each space group's standard setting. Each crystal was relaxed beforehand in r²SCAN+rVV10 in VASP. The learned potential PET-MAD ranked its faces and endings, and with D3 chose the arrangement, and but for magnetic metals and some other magnets set the film's thinning and inner displacements and each slab's far face, which DFT holds as they are. r²SCAN+rVV10 in our DFT code (PAW, 480 eV, dipole correction) relaxed up to 6 Å on each side of the interface, and the same atoms of each slab alone, for up to three pairs of endings. The values are those of the pair with the highest work of separation less the cost of its two cuts, which is the potential's less what the bare slabs gain in DFT. Band edges are those of the unstrained bulk crystals in HSE06, plus any spin–orbit shift from r²SCAN in VASP, lined up by the atoms' potentials in each slab's middle, and followed to the interface along any field there.", "check_against_measurements": {"summary": "The valence offsets were compared with published measurements on 103 pairs, whatever face was measured, and the conduction offsets on 40, many of them derived from measured gaps. They were 0.91 and 0.93 eV off (root mean square). Half of the valence offsets were within 0.38 eV, but 19 missed by over 1 eV, and the worst by 3.9 eV. Sorted afterwards, those with a face that is said to be made neutral by a partly filled plane, or with a warning of a field, did no better than predicting no change, and those with a gap of over 6 eV were about 1.2 eV off. The work and the dipole are unchecked. About a fifth of the library was added after this comparison: most of its magnets, ordered alloys and semimetals, every crystal of over 24 atoms, and those with Pr, Nd or a noble gas.", "properties": {"valence offset": {"bar": "missed, with a mean error in a change of 0.92 eV, against a bar of 0.35 and 1.76 for predicting no change", "least_change_taken_as_resolved": "0.95 eV"}, "conduction offset": {"bar": "missed, with a mean error in a change of 0.70 eV, against a bar of 0.35 and 1.42 for predicting no change", "least_change_taken_as_resolved": "0.95 eV"}}}, "warnings": ["Under this face, CdZnTe₂'s ordered cell has planes with unlike shares of Cd and Zn, where a random alloy's are alike. So its bare levels and the values belong to this ordering and ending, and needn't be the alloy's.", "CdZnTe₂ is a small ordered cell, which stands for a crystal whose mixed atoms are usually disordered. Its gap and band edges may differ from a random one's by a few tenths of an eV.", "Nothing tests how far the two crystals would react in time, or whether this interface could be grown. Other faces, endings or oxygen contents can give very different values."], "substrate": {"formula": "MgF2", "space_group": "P4_2/mnm", "lattice_lengths_A": [4.586, 4.586, 3.027], "face": "(110)", "cells_in_the_ending": 1, "outer_planes_before_relaxing": "F, Mg₂F₂ at 1.3 Å, F at 2.6 Å", "on_the_relaxed_bare_face": "each element's outermost atom lies at a depth of 0.0 Å for F and 1.1 Å for Mg", "hse06_gap_eV": 9.63, "r2scan_rvv10_gap_without_spin_orbit_coupling_eV": 8.14, "spin_orbit_coupling_included": false, "bare_ionisation_energy_eV": 11.37, "bare_electron_affinity_eV": 1.74}, "film": {"formula": "CdZnTe2", "space_group": "P-4m2", "lattice_lengths_A": [4.431, 4.431, 6.381], "face": "(100)", "cells_in_the_ending": 1, "outer_planes_before_relaxing": "CdTe, ZnTe at 2.2 Å", "on_the_relaxed_bare_face": "each element's outermost atom lies at a depth of 0.0 Å for Te, 0.7 Å for Cd and 2.2 Å for Zn", "note": "The lattice lengths are the unstrained crystal's, and the bare levels the strained film's.", "hse06_gap_eV": 1.53, "r2scan_rvv10_gap_without_spin_orbit_coupling_eV": 1.36, "spin_orbit_coupling_included": true, "bare_ionisation_energy_eV": 5.33, "bare_electron_affinity_eV": 3.8}, "fit": "2 cells of CdZnTe₂(100) on 3 of MgF₂(110), with [001] along [1-10], in 58.9 Å² and 148 atoms; the film is strained by +2.5% and +1.7% in the plane and −1.4% along its normal", "values": {"valence_offset_eV": 5.62, "conduction_offset_eV": -2.48, "work_of_separation_J_per_m2": 0.58, "shortest_distance_across_A": 2.39, "interface_dipole_eV": -0.42, "alignment": "straddling (type I), with the lower conduction edge in CdZnTe₂ and the higher valence edge in CdZnTe₂"}, "standard_errors": {}, "definitions": {"valence_offset_eV": "The film's valence edge less the substrate's.", "conduction_offset_eV": "The film's conduction edge less the substrate's.", "work_of_separation_J_per_m2": "The energy to part the interface into two relaxed slabs, with the film still strained.", "shortest_distance_across_A": "The shortest distance between an atom of the substrate and one of the film.", "interface_dipole_eV": "How far joining raises the film's levels against the substrate's, from where a common vacuum level puts them."}, "search": ["the learned potential PET-MAD, with D3's dispersion, relaxed 32 placings of 2 pairs of endings, and has a work of separation of 0.58 J/m² for this one", "MgF₂ ends, before relaxing and in one cell of its face, in F, Mg₂F₂ at 1.3 Å, F at 2.6 Å", "CdZnTe₂ ends, before relaxing and in one cell of its face, in CdTe, ZnTe at 2.2 Å", "CdZnTe₂'s indices are on its ordered cell's axes, and its (100) is the (110) face of its parent zincblende"], "other_endings": ["in the same DFT with CdZnTe₂ ending in ZnTe, CdTe at 2.2 Å, which ranks 0.05 J/m² behind: valence offset +5.73 eV, conduction offset −2.37 eV, dipole −0.20 eV and work of separation 0.53 J/m², with a bare ionisation energy of 5.44 eV for CdZnTe₂ and Zn–F nearest across (its joined cell's furthest atom, of Zn, moved 0.28 Å)"], "bonding": "shortest distance across 2.39 Å (Cd–F, the film's atom first); contacts within 1.17 times their covalent radii and 0.7 Å of both atoms' shortest: Te–Mg 1.7 per nm² at 3.00 Å", "structure": {"cell_A": [[0.0, 6.486, 0.0], [-9.08, 0.0, 0.0], [0.0, 0.0, 53.76]], "symbols": "F Mg Mg F F F F Mg Mg F F F F Mg Mg F F F F Mg Mg F F F F Mg Mg F F F F Mg Mg F F F F Mg Mg F F F F Mg Mg F F F F Mg Mg F F F F Mg Mg F F F F Mg Mg F F F F Mg Mg F F F F Mg Mg F F F F Mg Mg F F F F Mg Mg F F F F Mg Mg F F F F Mg Mg F F F F Mg Mg F F F Zn Te Cd Te Zn Te Cd Te Zn Te Cd Te Zn Te Cd Te Zn Te Cd Te Zn Te Cd Te Zn Te Cd Te Zn Te Cd Te Zn Te Cd Te Zn Te Cd Te", "substrate_atoms": 108, "positions_from_the_learned_potential_A": [[-6.06, 0.01, 6.67], [-6.05, 3.24, 8.08], [-4.54, 0.0, 7.82], [-4.54, 2.02, 7.87], [-4.54, 4.47, 7.86], [-6.06, 6.48, 9.23], [-6.05, 3.25, 9.99], [-6.05, 0.0, 11.2], [-4.54, 3.24, 11.28], [-4.54, 5.2, 11.24], [-4.54, 1.29, 11.24], [-6.05, 3.24, 12.53], [-6.05, 0.0, 13.22], [-6.05, 3.24, 14.5], [-4.54, 0.0, 14.5], [-4.54, 1.96, 14.5], [-4.54, 4.52, 14.5], [-6.05, 0.0, 15.78], [-6.05, 3.24, 16.46], [-6.05, 0.0, 17.74], [-4.54, 3.24, 17.74], [-4.54, 5.21, 17.74], [-4.54, 1.28, 17.74], [-6.05, 3.24, 19.02], [-6.05, 0.0, 19.7], [-6.05, 3.24, 21.0], [-4.54, 6.48, 20.95], [-4.54, 1.96, 21.02], [-4.54, 4.52, 21.0], [-6.06, 6.46, 22.25], [-6.06, 3.27, 22.99], [-6.04, 6.48, 24.16], [-4.54, 3.24, 24.32], [-4.54, 5.21, 24.26], [-4.54, 1.27, 24.17], [-6.08, 3.17, 25.57], [-3.03, 0.01, 6.67], [-3.02, 3.24, 8.08], [-1.52, 0.0, 7.82], [-1.51, 2.02, 7.87], [-1.51, 4.47, 7.86], [-3.03, 6.48, 9.23], [-3.03, 3.25, 9.99], [-3.03, 0.0, 11.2], [-1.51, 3.24, 11.28], [-1.51, 5.2, 11.24], [-1.51, 1.29, 11.24], [-3.03, 3.24, 12.53], [-3.03, 0.0, 13.22], [-3.03, 3.24, 14.5], [-1.51, 0.0, 14.5], [-1.51, 1.96, 14.5], [-1.51, 4.52, 14.5], [-3.03, 0.0, 15.78], [-3.03, 3.24, 16.46], [-3.03, 0.0, 17.74], [-1.51, 3.24, 17.74], [-1.51, 5.21, 17.74], [-1.51, 1.28, 17.74], [-3.03, 3.24, 19.02], [-3.03, 0.0, 19.7], [-3.03, 3.24, 21.0], [-1.5, 6.48, 20.97], [-1.51, 1.95, 21.02], [-1.51, 4.53, 20.99], [-3.02, 6.46, 22.25], [-3.02, 3.27, 22.99], [-3.04, 6.48, 24.16], [-1.5, 3.26, 24.3], [-1.55, 5.24, 24.36], [-1.55, 1.26, 24.28], [-3.0, 3.17, 25.57], [-0.0, 0.01, 6.67], [-9.08, 3.24, 8.08], [-7.57, 0.0, 7.82], [-7.56, 2.02, 7.87], [-7.56, 4.47, 7.86], [-0.0, 6.48, 9.23], [-0.0, 3.25, 9.99], [-9.08, 0.0, 11.2], [-7.57, 3.24, 11.28], [-7.57, 5.2, 11.24], [-7.57, 1.29, 11.24], [0.0, 3.24, 12.53], [0.0, 0.0, 13.22], [0.0, 3.24, 14.5], [-7.57, 0.0, 14.5], [-7.57, 1.96, 14.5], [-7.57, 4.52, 14.5], [0.0, 0.0, 15.78], [0.0, 3.24, 16.46], [0.0, 0.0, 17.74], [-7.57, 3.24, 17.74], [-7.57, 5.21, 17.74], [-7.57, 1.28, 17.74], [0.0, 3.24, 19.02], [0.0, 0.0, 19.7], [-0.0, 3.24, 20.99], [-7.58, 6.48, 20.97], [-7.57, 1.96, 21.02], [-7.57, 4.52, 20.99], [-0.0, 6.47, 22.31], [-0.0, 3.27, 22.97], [-0.0, 0.0, 24.3], [-7.58, 3.26, 24.3], [-7.53, 5.24, 24.36], [-7.53, 1.26, 24.28], [-0.0, 3.24, 25.51], [-4.55, 4.98, 46.33], [-2.28, 3.87, 47.09], [-2.27, 2.22, 44.8], [-4.55, 0.5, 44.66], [-4.55, 5.42, 42.53], [-2.28, 3.96, 42.53], [-2.28, 2.16, 40.34], [-4.55, 0.45, 40.34], [-4.55, 5.42, 38.16], [-2.28, 3.96, 38.16], [-2.28, 2.16, 35.97], [-4.55, 0.45, 35.97], [-4.55, 5.42, 33.79], [-2.28, 3.96, 33.79], [-2.26, 2.15, 31.61], [-4.54, 0.46, 31.63], [-4.55, 5.4, 29.46], [-2.27, 3.98, 29.45], [-2.33, 2.01, 27.5], [-4.54, 0.29, 27.24], [-0.01, 4.98, 46.33], [-6.82, 3.87, 47.09], [-6.81, 2.22, 44.8], [-0.01, 0.5, 44.66], [-0.01, 5.42, 42.53], [-6.82, 3.96, 42.53], [-6.82, 2.16, 40.34], [-0.01, 0.45, 40.34], [-0.01, 5.42, 38.16], [-6.82, 3.96, 38.16], [-6.82, 2.16, 35.97], [-0.01, 0.45, 35.97], [-0.01, 5.42, 33.79], [-6.82, 3.96, 33.79], [-6.82, 2.15, 31.61], [-0.0, 0.44, 31.61], [-0.01, 5.42, 29.38], [-6.82, 3.98, 29.45], [-6.74, 2.0, 27.51], [-9.08, 0.46, 27.27]], "relaxed_positions_A": [[-6.06, 0.01, 6.67], [-6.05, 3.24, 8.08], [-4.54, 0.0, 7.82], [-4.54, 2.02, 7.87], [-4.54, 4.47, 7.86], [-6.06, 6.48, 9.23], [-6.05, 3.25, 9.99], [-6.05, 0.0, 11.2], [-4.54, 3.24, 11.28], [-4.54, 5.2, 11.24], [-4.54, 1.29, 11.24], [-6.05, 3.24, 12.53], [-6.05, 0.0, 13.22], [-6.05, 3.24, 14.5], [-4.54, 0.0, 14.5], [-4.54, 1.96, 14.5], [-4.54, 4.52, 14.5], [-6.05, 0.0, 15.78], [-6.05, 3.24, 16.46], [-6.05, 0.0, 17.74], [-4.54, 3.24, 17.74], [-4.54, 5.21, 17.74], [-4.54, 1.28, 17.74], [-6.05, 3.24, 19.02], [-6.05, 0.0, 19.7], [-6.05, 3.24, 21.02], [-4.54, 6.48, 20.97], [-4.54, 1.96, 21.01], [-4.54, 4.52, 20.98], [-6.06, 6.46, 22.25], [-6.06, 3.28, 22.99], [-6.04, 6.49, 24.19], [-4.54, 3.24, 24.34], [-4.54, 5.21, 24.24], [-4.54, 1.27, 24.14], [-6.08, 3.17, 25.57], [-3.03, 0.01, 6.67], [-3.02, 3.24, 8.08], [-1.52, 0.0, 7.82], [-1.51, 2.02, 7.87], [-1.51, 4.47, 7.86], [-3.03, 6.48, 9.23], [-3.03, 3.25, 9.99], [-3.03, 0.0, 11.2], [-1.51, 3.24, 11.28], [-1.51, 5.2, 11.24], [-1.51, 1.29, 11.24], [-3.03, 3.24, 12.53], [-3.03, 0.0, 13.22], [-3.03, 3.24, 14.5], [-1.51, 0.0, 14.5], [-1.51, 1.96, 14.5], [-1.51, 4.52, 14.5], [-3.03, 0.0, 15.78], [-3.03, 3.24, 16.46], [-3.03, 0.0, 17.74], [-1.51, 3.24, 17.74], [-1.51, 5.21, 17.74], [-1.51, 1.28, 17.74], [-3.03, 3.24, 19.02], [-3.03, 0.0, 19.7], [-3.03, 3.24, 21.02], [-1.51, 6.48, 20.99], [-1.51, 1.96, 21.0], [-1.51, 4.52, 20.98], [-3.02, 6.46, 22.25], [-3.02, 3.28, 22.99], [-3.05, 6.49, 24.19], [-1.5, 3.26, 24.31], [-1.55, 5.25, 24.34], [-1.55, 1.27, 24.27], [-3.0, 3.17, 25.57], [-0.0, 0.01, 6.67], [-9.08, 3.24, 8.08], [-7.57, 0.0, 7.82], [-7.56, 2.02, 7.87], [-7.56, 4.47, 7.86], [-0.0, 6.48, 9.23], [-0.0, 3.25, 9.99], [-9.08, 0.0, 11.2], [-7.57, 3.24, 11.28], [-7.57, 5.2, 11.24], [-7.57, 1.29, 11.24], [0.0, 3.24, 12.53], [0.0, 0.0, 13.22], [0.0, 3.24, 14.5], [-7.57, 0.0, 14.5], [-7.57, 1.96, 14.5], [-7.57, 4.52, 14.5], [0.0, 0.0, 15.78], [0.0, 3.24, 16.46], [0.0, 0.0, 17.74], [-7.57, 3.24, 17.74], [-7.57, 5.21, 17.74], [-7.57, 1.28, 17.74], [0.0, 3.24, 19.02], [0.0, 0.0, 19.7], [-0.0, 3.24, 21.0], [-7.57, 6.48, 20.99], [-7.57, 1.96, 21.0], [-7.57, 4.52, 20.98], [-0.0, 6.47, 22.31], [-0.0, 3.27, 22.96], [-0.0, 0.01, 24.3], [-7.58, 3.26, 24.31], [-7.53, 5.25, 24.34], [-7.53, 1.27, 24.27], [-0.0, 3.26, 25.51], [-4.54, 4.97, 46.34], [-2.27, 3.86, 47.1], [-2.27, 2.21, 44.81], [-4.54, 0.5, 44.67], [-4.54, 5.41, 42.54], [-2.27, 3.95, 42.54], [-2.27, 2.16, 40.35], [-4.54, 0.44, 40.35], [-4.54, 5.41, 38.17], [-2.27, 3.95, 38.17], [-2.27, 2.16, 35.98], [-4.54, 0.44, 35.98], [-4.54, 5.41, 33.8], [-2.27, 3.95, 33.8], [-2.26, 2.16, 31.62], [-4.54, 0.46, 31.63], [-4.54, 5.41, 29.46], [-2.27, 3.98, 29.44], [-2.32, 1.99, 27.52], [-4.54, 0.3, 27.23], [-0.0, 4.97, 46.34], [-6.81, 3.86, 47.1], [-6.81, 2.21, 44.81], [-0.0, 0.5, 44.67], [-0.0, 5.41, 42.54], [-6.81, 3.95, 42.54], [-6.81, 2.16, 40.35], [-0.0, 0.44, 40.35], [-0.0, 5.41, 38.17], [-6.81, 3.95, 38.17], [-6.81, 2.16, 35.98], [-0.0, 0.44, 35.98], [-0.0, 5.41, 33.8], [-6.81, 3.95, 33.8], [-6.82, 2.16, 31.62], [-0.0, 0.44, 31.61], [-0.0, 5.41, 29.41], [-6.81, 3.98, 29.44], [-6.77, 1.99, 27.52], [-9.08, 0.43, 27.26]], "largest_force_eV_per_A": 0.069}, "run_times": ["structure search with the learned potential PET-MAD and D3 (148 atoms): 267 s on 16 vCPUs (AMD EPYC).", "r²SCAN+rVV10 potentials and edges of a bulk crystal in our DFT code, 2 runs (4 to 6 atoms): 3 to 5 s each on 16 vCPUs (AMD EPYC).", "HSE06 band edges of a bulk crystal in our DFT code, 2 runs (4 to 6 atoms): 5 to 8 s each on 16 vCPUs (AMD EPYC, Intel Xeon).", "r²SCAN+rVV10 relaxation of a slab in our DFT code, 5 runs (40 to 148 atoms): 28 to 733 s each on 16 vCPUs (AMD EPYC, Intel Xeon).", "r²SCAN+rVV10 single point of a slab in our DFT code, 5 runs (40 to 148 atoms): 37 to 289 s each on 16 vCPUs (AMD EPYC, Intel Xeon)."]}